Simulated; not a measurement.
{"series": "Al clusters on bare tetragonal W₂N(001), of the β-Mo₂N type", "what_changes": "the number of atoms", "about": "These values are gathered from the members' own records, and the series may have further members that aren't given here. A pair of members is compared in the methods that have both. The methods disagree on it if two put it in opposite orders, each by more than any stated margin, and it's otherwise too close to tell if one is within that margin. Signs are counted likewise. A percentage is null where the mean size is within the margin. Agreement between methods doesn't show that they're right.", "quantities": [{"quantity": "binding of the last atom, against a lone adatom, in eV", "methods_and_checks": ["Slab DFT in our DFT code, on the lowest flat and heaped clusters that a search with learned potentials and DFT found. Each semilocal method relaxed those, and any hybrid's or VASP's values are single points. A positive binding is a gain. One that breaks or much stretches a bond of the slab counts as reacted, and is used only where no other was found, or where most clusters react. A cluster is heaped if an atom sits on top of others, or stands over 1.2 Å above one and clearly further from the slab, so an upright one counts. Any other is called flat, and can be tilted, puckered or even three-dimensional. Either may be a saddle. This method missed our own marks against measurements. In r²SCAN+rVV10, dimers' binding on metals had a median error of 47% (0.09 eV; always guessing the measured median gives 34%), too strong in 6 of 14, with the right sign in 10 of 11 changes over 0.1 eV. Lone atoms' binding, nearly all on metals, had a median error of 26% (0.53 eV; always guessing the measured median gives 15%), too strong in 21 of 26, with the right sign in 48 of 62 changes over 0.1 eV. Whether the flat cluster of six is the lower gave the observed wetting in 50 of 59 pairs, and wrongly said 'wets' in 9 and 'does not wet' in 0, while guessing that metals alone are wetted gets 50. No nitride, silica or passivated face was among these. The search can miss a form's lowest cluster, and the slab, its mesh or a sheet's cell can be too small. A search of twice the effort from another seed, on 25 random pairs whose surface mostly stays intact, ended over 0.1 eV lower for 8 of 129 structures and as much higher for 1 (by at most 1.2 eV, or 11% of that one's binding against free atoms). It found 6 forms that the first hadn't, and missed 3. With a denser mesh (and a metal one layer thicker) or a wider sheet, the binding per atom of 12 clusters of four against free atoms moved by at most 0.09 eV (2%). Heaped less flat moved by at most 0.11 eV (10% of its mean size), but for one case whose new search missed the lowest heap, by 2.0 eV."], "members": [{"member": "2 atoms", "note": "Its own record lists doubts.", "PBEsol": -0.25, "r²SCAN+rVV10": -0.13, "RPBE": -0.19}, {"member": "3 atoms", "note": "Its own record lists doubts.", "PBEsol": 0.33, "r²SCAN+rVV10": 0.35, "RPBE": 0.3}, {"member": "4 atoms", "note": "Its own record lists doubts.", "PBEsol": 0.1, "r²SCAN+rVV10": 0.08, "RPBE": 0.07}, {"member": "5 atoms", "note": "Its own record lists doubts.", "PBEsol": 0.13, "r²SCAN+rVV10": 0.11, "RPBE": 0.08}, {"member": "6 atoms", "note": "Its own record lists doubts.", "PBEsol": -0.34, "r²SCAN+rVV10": -0.28, "RPBE": -0.32}], "agreement": {"margin": 0.05, "all methods": {"on_each_member's_sign": {"agree": 5, "disagree": 0}, "on_each_pair's_order": {"agree": 9, "disagree": 0, "too_close_to_tell": 1}}, "r²SCAN+rVV10 against PBEsol": {"on_each_member's_sign": {"agree": 5, "disagree": 0}, "on_each_pair's_order": {"agree": 9, "disagree": 0, "too_close_to_tell": 1}, "mean_difference": 0.032, "mean_absolute_difference_as_percent_of_the_mean_size": 20.9, "mean_absolute_difference_in_changes_between_members_as_percent_of_their_mean_size": 20.9}, "RPBE against PBEsol": {"on_each_member's_sign": {"agree": 5, "disagree": 0}, "on_each_pair's_order": {"agree": 9, "disagree": 0, "too_close_to_tell": 1}, "mean_difference": -0.006, "mean_absolute_difference_as_percent_of_the_mean_size": 16.5, "mean_absolute_difference_in_changes_between_members_as_percent_of_their_mean_size": 15.7}}}, {"quantity": "energy per atom over the bulk metal, in eV", "methods_and_checks": ["Slab DFT in our DFT code, on the lowest flat and heaped clusters that a search with learned potentials and DFT found. Each semilocal method relaxed those, and any hybrid's or VASP's values are single points. A positive binding is a gain. One that breaks or much stretches a bond of the slab counts as reacted, and is used only where no other was found, or where most clusters react. A cluster is heaped if an atom sits on top of others, or stands over 1.2 Å above one and clearly further from the slab, so an upright one counts. Any other is called flat, and can be tilted, puckered or even three-dimensional. Either may be a saddle. This method missed our own marks against measurements. In r²SCAN+rVV10, dimers' binding on metals had a median error of 47% (0.09 eV; always guessing the measured median gives 34%), too strong in 6 of 14, with the right sign in 10 of 11 changes over 0.1 eV. Lone atoms' binding, nearly all on metals, had a median error of 26% (0.53 eV; always guessing the measured median gives 15%), too strong in 21 of 26, with the right sign in 48 of 62 changes over 0.1 eV. Whether the flat cluster of six is the lower gave the observed wetting in 50 of 59 pairs, and wrongly said 'wets' in 9 and 'does not wet' in 0, while guessing that metals alone are wetted gets 50. No nitride, silica or passivated face was among these. The search can miss a form's lowest cluster, and the slab, its mesh or a sheet's cell can be too small. A search of twice the effort from another seed, on 25 random pairs whose surface mostly stays intact, ended over 0.1 eV lower for 8 of 129 structures and as much higher for 1 (by at most 1.2 eV, or 11% of that one's binding against free atoms). It found 6 forms that the first hadn't, and missed 3. With a denser mesh (and a metal one layer thicker) or a wider sheet, the binding per atom of 12 clusters of four against free atoms moved by at most 0.09 eV (2%). Heaped less flat moved by at most 0.11 eV (10% of its mean size), but for one case whose new search missed the lowest heap, by 2.0 eV."], "members": [{"member": "2 atoms", "note": "Its own record lists doubts.", "PBEsol": -0.57, "r²SCAN+rVV10": -0.7, "RPBE": -0.38}, {"member": "3 atoms", "note": "Its own record lists doubts.", "PBEsol": -0.72, "r²SCAN+rVV10": -0.84, "RPBE": -0.51}, {"member": "4 atoms", "note": "Its own record lists doubts.", "PBEsol": -0.74, "r²SCAN+rVV10": -0.84, "RPBE": -0.52}, {"member": "5 atoms", "note": "Its own record lists doubts.", "PBEsol": -0.76, "r²SCAN+rVV10": -0.85, "RPBE": -0.53}, {"member": "6 atoms", "note": "Its own record lists doubts.", "PBEsol": -0.69, "r²SCAN+rVV10": -0.79, "RPBE": -0.46}], "agreement": {"margin": 0.04, "all methods": {"on_each_member's_sign": {"agree": 5, "disagree": 0}, "on_each_pair's_order": {"agree": 6, "disagree": 0, "too_close_to_tell": 4}}, "r²SCAN+rVV10 against PBEsol": {"on_each_member's_sign": {"agree": 5, "disagree": 0}, "on_each_pair's_order": {"agree": 6, "disagree": 0, "too_close_to_tell": 4}, "mean_difference": -0.108, "mean_absolute_difference_as_percent_of_the_mean_size": 15.5, "mean_absolute_difference_in_changes_between_members_as_percent_of_their_mean_size": 23.3}, "RPBE against PBEsol": {"on_each_member's_sign": {"agree": 5, "disagree": 0}, "on_each_pair's_order": {"agree": 6, "disagree": 0, "too_close_to_tell": 4}, "mean_difference": 0.216, "mean_absolute_difference_as_percent_of_the_mean_size": 31.0, "mean_absolute_difference_in_changes_between_members_as_percent_of_their_mean_size": 23.3}}}, {"quantity": "heaped less flat, for the whole cluster (positive if flat is lower), in eV", "methods_and_checks": ["Slab DFT in our DFT code, on the lowest flat and heaped clusters that a search with learned potentials and DFT found. Each semilocal method relaxed those, and any hybrid's or VASP's values are single points. A positive binding is a gain. One that breaks or much stretches a bond of the slab counts as reacted, and is used only where no other was found, or where most clusters react. A cluster is heaped if an atom sits on top of others, or stands over 1.2 Å above one and clearly further from the slab, so an upright one counts. Any other is called flat, and can be tilted, puckered or even three-dimensional. Either may be a saddle. This method missed our own marks against measurements. In r²SCAN+rVV10, dimers' binding on metals had a median error of 47% (0.09 eV; always guessing the measured median gives 34%), too strong in 6 of 14, with the right sign in 10 of 11 changes over 0.1 eV. Lone atoms' binding, nearly all on metals, had a median error of 26% (0.53 eV; always guessing the measured median gives 15%), too strong in 21 of 26, with the right sign in 48 of 62 changes over 0.1 eV. Whether the flat cluster of six is the lower gave the observed wetting in 50 of 59 pairs, and wrongly said 'wets' in 9 and 'does not wet' in 0, while guessing that metals alone are wetted gets 50. No nitride, silica or passivated face was among these. The search can miss a form's lowest cluster, and the slab, its mesh or a sheet's cell can be too small. A search of twice the effort from another seed, on 25 random pairs whose surface mostly stays intact, ended over 0.1 eV lower for 8 of 129 structures and as much higher for 1 (by at most 1.2 eV, or 11% of that one's binding against free atoms). It found 6 forms that the first hadn't, and missed 3. With a denser mesh (and a metal one layer thicker) or a wider sheet, the binding per atom of 12 clusters of four against free atoms moved by at most 0.09 eV (2%). Heaped less flat moved by at most 0.11 eV (10% of its mean size), but for one case whose new search missed the lowest heap, by 2.0 eV."], "members": [{"member": "4 atoms", "note": "Its own record lists doubts.", "PBEsol": 1.58, "r²SCAN+rVV10": 1.66, "RPBE": 1.07}, {"member": "5 atoms", "note": "Its own record lists doubts.", "PBEsol": 1.34, "r²SCAN+rVV10": 1.34, "RPBE": 0.8}, {"member": "6 atoms", "note": "Its own record lists doubts.", "PBEsol": 0.83, "r²SCAN+rVV10": 0.9, "RPBE": 0.35}], "agreement": {"margin": 0.05, "all methods": {"on_each_member's_sign": {"agree": 3, "disagree": 0}, "on_each_pair's_order": {"agree": 3, "disagree": 0}}, "r²SCAN+rVV10 against PBEsol": {"on_each_member's_sign": {"agree": 3, "disagree": 0}, "on_each_pair's_order": {"agree": 3, "disagree": 0}, "mean_difference": 0.05, "mean_absolute_difference_as_percent_of_the_mean_size": 4.0, "mean_absolute_difference_in_changes_between_members_as_percent_of_their_mean_size": 10.7}, "RPBE against PBEsol": {"on_each_member's_sign": {"agree": 3, "disagree": 0}, "on_each_pair's_order": {"agree": 3, "disagree": 0}, "mean_difference": -0.51, "mean_absolute_difference_as_percent_of_the_mean_size": 40.8, "mean_absolute_difference_in_changes_between_members_as_percent_of_their_mean_size": 8.0}}}]}